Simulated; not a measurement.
{"property": "energy of slip along a plane", "host": "Zr", "host_structure": "hcp", "slip": "slip by 1/3[-1 2 -1 0] on (1 0 -1 0)", "condition": "−3% of normal strain", "series": ["The slip by 1/3[-1 2 -1 0] on (1 0 -1 0) in hcp Zr, by normal strain"], "definition": "It's the generalised stacking-fault energy: the excess over the perfect crystal, for each unit of area, as the crystal above a plane slips on that below. Its highest value is the unstable fault energy, and isn't a dislocation's Peierls barrier. On the straight path the atoms and the cell relax only along the normal. Its second half mirrors its first. No atom relaxes along the vector, and the plane keeps its smallest cell, so a lower route may exist. The strain lies along the normal, with the plane's lattice held. Every functional's energy is at r²SCAN's constant normal stress, and counts the work done against that, which is most of the strain's effect, so their agreement on it says little.", "method": "r²SCAN, with plane waves and PAW, in a leaning periodic cell of 16 atoms with no vacuum, and one slip plane in its 22 Å. The learned potential PET-MAD mapped 121 shifts, up to 1.1 Å to either side of the straight path, in the unstrained neutral crystal. It found no route over 4% lower, and r²SCAN's top fell by under 2% when it was shaken and freed sideways. The plane waves faded out smoothly about a cutoff of 300 eV, with Gaussian smearing of 0.2 eV, and energies are taken to zero width. It was relaxed on 14×9×2 k-points, and its energy is on 27×17×4. The DFT code's search for lower electronic states ran on each final structure, and included magnetic ones. PBEsol, RPBE and LDA repeated the highest points as single points on r²SCAN's structures, at 300, 300 and 300 eV. The structures were scaled by 0.986 for PBEsol, 1.007 for RPBE and 0.976 for LDA, which brings the pure host to that functional's own volume. There is no spin–orbit coupling, and no vibration or temperature. Neighbours are listed out to 3.89 Å, or to 1.22 times the nearest one's distance if that is more.", "known_errors": "The energy of slip hasn't been checked against measurements. Cells half as long again moved six curves' tops by 0.3% on average. A search on a wider grid, with about four times the points, found no lower unbroken path for any of 20 curves drawn at random. The effect of strain or of carriers hasn't been checked against measurements.", "geometry_r2SCAN": {"vector_in_the_printed_cells_ang": [-3.245, 0.0, 0.0], "its_length_ang": 3.245, "gap_between_the_atomic_planes_ang": 1.875}, "straight_path": {"highest_energy_mJ_per_m2": {"r2SCAN": 295, "PBEsol": 267, "RPBE": 304, "LDA": 241}, "agreement": "The methods agree on the sign. They span 63, or 23% of their mean size.", "its_share_of_the_vector": 0.36, "steepest_slope_r2SCAN_GPa": 4.17, "curve_r2SCAN": {"share_of_the_vector": [0.083, 0.167, 0.25, 0.333, 0.36, 0.417, 0.5], "energy_mJ_per_m2": [47.8, 154, 243, 293, 295, 285, 270], "restoring_stress_GPa": [3.17, 3.99, 2.8, 0.76, 0.08, -0.65, 0.0], "expansion_along_the_normal_ang": [0.0, 0.03, 0.07, 0.11, 0.12, 0.14, 0.16], "shortest_distance_across_the_plane_ang": ["Zr–Zr 3.05", "Zr–Zr 2.98", "Zr–Zr 2.93", "Zr–Zr 2.88", "Zr–Zr 2.87", "Zr–Zr 2.84", "Zr–Zr 2.83"]}, "at_the_highest_point_r2SCAN": {"on_the_coarser_mesh_mJ_per_m2": 298, "nearest_inequivalent_atoms": [{"element": "Zr", "height_ang": -4.62, "neighbours_ang": "2 Zr at 3.110, 2 Zr at 3.133, 2 Zr at 3.151, 4 Zr at 3.197, 2 Zr at 3.245"}, {"element": "Zr", "height_ang": -3.65, "neighbours_ang": "2 Zr at 3.078, 6 Zr at 3.196, 2 Zr at 3.218, 2 Zr at 3.245"}, {"element": "Zr", "height_ang": -1.96, "neighbours_ang": "1 Zr at 2.867, 2 Zr at 3.078, 2 Zr at 3.110, 4 Zr at 3.237, 2 Zr at 3.245"}, {"element": "Zr", "height_ang": -0.87, "neighbours_ang": "1 Zr at 2.867, 2 Zr at 3.218, 4 Zr at 3.237, 2 Zr at 3.245, 2 Zr at 3.319, 2 Zr at 3.737"}], "cell_ang": [[3.245, 0.0, 0.0], [0.0, 5.155, 0.0], [-1.168, 0.0, 21.925]], "atoms_ang": ["Zr 0.000 3.866 0.940", "Zr 1.622 1.289 1.834", "Zr 1.622 3.866 3.663", "Zr 0.000 1.289 4.583", "Zr 0.000 3.866 6.364", "Zr 1.622 1.289 7.335", "Zr 1.622 3.866 9.018", "Zr 0.000 1.289 10.114", "Zr 2.077 3.866 11.849", "Zr 0.454 1.289 12.944", "Zr 0.454 3.866 14.627", "Zr 2.077 1.289 15.598", "Zr 2.077 3.866 17.380", "Zr 0.454 1.289 18.300", "Zr 0.454 3.866 20.129", "Zr 2.077 1.289 21.022"]}}, "perfect_crystal_r2SCAN": {"space_group": "P6_3/mmc (194)", "unstrained_cell_to_which_the_indices_refer": {"a_ang": 3.245, "b_ang": 3.245, "c_ang": 5.155, "alpha": 90.0, "beta": 90.0, "gamma": 120.0}, "bulk_modulus_at_fixed_shape_and_sites_GPa": 95, "stress_xx_yy_zz_GPa_tension_positive": [-2.2, -1.9, -4.8], "atoms": [{"element": "Zr", "neighbours_ang": "4 Zr at 3.162, 4 Zr at 3.172, 2 Zr at 3.188, 2 Zr at 3.245"}]}, "run_times": ["r²SCAN relaxation of the perfect crystal, in the DFT code (2 atoms): 15 s on 8 vCPUs (AMD EPYC).", "a search of paths of slip on the learned potential PET-MAD (10 atoms): 21 s on 16 vCPUs (AMD EPYC).", "r²SCAN single points of the perfect crystal, in the DFT code (16 atoms): 213 s on 8 vCPUs (Intel Xeon).", "r²SCAN relaxations and single points along a slip, in the DFT code, 3 runs (16 atoms): 358 to 1,645 s each on 16 vCPUs (AMD EPYC 9755, Intel Xeon 6975P-C, Intel Xeon Platinum 8488C).", "PBEsol search for the perfect crystal's volume, in the DFT code (2 atoms): 27 s on 8 vCPUs (Intel Xeon).", "PBEsol single points on r²SCAN's structures, in the DFT code (16 atoms): 185 s on 16 vCPUs (AMD EPYC 9755).", "RPBE search for the perfect crystal's volume, in the DFT code (2 atoms): 25 s on 8 vCPUs (Intel Xeon).", "RPBE single points on r²SCAN's structures, in the DFT code (16 atoms): 192 s on 16 vCPUs (Intel Xeon).", "LDA search for the perfect crystal's volume, in the DFT code (2 atoms): 25 s on 8 vCPUs (Intel Xeon).", "LDA single points on r²SCAN's structures, in the DFT code (16 atoms): 230 s on 16 vCPUs (Intel Xeon Platinum 8488C)."]}